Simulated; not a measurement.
{"series": "The (100) films of TiN (rock salt), with H on the upper face", "what_changes": "the thickness", "about": "These values are gathered from the members' own records, and the series may have further members that aren't given here. A pair of members is compared in the methods that have both. The methods disagree on it if two put it in opposite orders, each by more than any stated margin, and it's otherwise too close to tell if one is within that margin. Signs are counted likewise. A percentage is null where the mean size is within the margin. Agreement between methods doesn't show that they're right.", "quantities": [{"quantity": "the ballistic conductance per area along [011], in 1/(fΩ m²)", "methods_and_checks": ["Plane-wave DFT in VASP, for perfect, free-standing cuts through the crystal, relaxed in r²SCAN, and scaled to each other method's lattice. The cover has one atom in every 2 repeats of the bare film, or 5.6 per nm². It's perfectly ordered, so it changes the bands but scatters nothing. Its atoms lie 4.2 Å apart, in rows that are 4.2 Å apart and run at 45° to [011] and 0° to [001]. Sizes are nominal. The ballistic conductance counts the open channels at 300 K, and isn't a resistivity. It hasn't been checked against measurements."], "members": [{"member": "0.64 nm, of Ti6HN6", "note": "In r²SCAN the cover is unstable to its molecules at this coverage.", "r²SCAN": 0.931, "PBEsol": 0.935, "RPBE": 0.909}, {"member": "1.06 nm, of Ti10HN10", "note": "In r²SCAN the cover is unstable to its molecules at this coverage.", "r²SCAN": 1.14, "PBEsol": 1.16, "RPBE": 1.12}], "agreement": {"margin": 0.04, "all methods": {"on_each_member's_sign": {"agree": 2, "disagree": 0}, "on_each_pair's_order": {"agree": 1, "disagree": 0}}, "PBEsol against r²SCAN": {"on_each_member's_sign": {"agree": 2, "disagree": 0}, "on_each_pair's_order": {"agree": 1, "disagree": 0}, "mean_difference": 0.012, "mean_absolute_difference_as_percent_of_the_mean_size": 1.2, "mean_absolute_difference_in_changes_between_members_as_percent_of_their_mean_size": 7.7}, "RPBE against r²SCAN": {"on_each_member's_sign": {"agree": 2, "disagree": 0}, "on_each_pair's_order": {"agree": 1, "disagree": 0}, "mean_difference": -0.021, "mean_absolute_difference_as_percent_of_the_mean_size": 2.0, "mean_absolute_difference_in_changes_between_members_as_percent_of_their_mean_size": 1.0}}}, {"quantity": "the ballistic conductance per area along [001], in 1/(fΩ m²)", "methods_and_checks": ["Plane-wave DFT in VASP, for perfect, free-standing cuts through the crystal, relaxed in r²SCAN, and scaled to each other method's lattice. The cover has one atom in every 2 repeats of the bare film, or 5.6 per nm². It's perfectly ordered, so it changes the bands but scatters nothing. Its atoms lie 4.2 Å apart, in rows that are 4.2 Å apart and run at 45° to [011] and 0° to [001]. Sizes are nominal. The ballistic conductance counts the open channels at 300 K, and isn't a resistivity. It hasn't been checked against measurements."], "members": [{"member": "0.64 nm, of Ti6HN6", "note": "In r²SCAN the cover is unstable to its molecules at this coverage.", "r²SCAN": 0.873, "PBEsol": 0.871, "RPBE": 0.848}, {"member": "1.06 nm, of Ti10HN10", "note": "In r²SCAN the cover is unstable to its molecules at this coverage.", "r²SCAN": 1.02, "PBEsol": 1.03, "RPBE": 1.0}], "agreement": {"margin": 0.03, "all methods": {"on_each_member's_sign": {"agree": 2, "disagree": 0}, "on_each_pair's_order": {"agree": 1, "disagree": 0}}, "PBEsol against r²SCAN": {"on_each_member's_sign": {"agree": 2, "disagree": 0}, "on_each_pair's_order": {"agree": 1, "disagree": 0}, "mean_difference": 0.004, "mean_absolute_difference_as_percent_of_the_mean_size": 0.6, "mean_absolute_difference_in_changes_between_members_as_percent_of_their_mean_size": 8.2}, "RPBE against r²SCAN": {"on_each_member's_sign": {"agree": 2, "disagree": 0}, "on_each_pair's_order": {"agree": 1, "disagree": 0}, "mean_difference": -0.0225, "mean_absolute_difference_as_percent_of_the_mean_size": 2.4, "mean_absolute_difference_in_changes_between_members_as_percent_of_their_mean_size": 3.4}}}, {"quantity": "the adsorption energy over half a molecule, in eV", "methods_and_checks": ["Plane-wave DFT in VASP, for perfect, free-standing cuts through the crystal, relaxed in r²SCAN, and scaled to each other method's lattice. The cover has one atom in every 2 repeats of the bare film, or 5.6 per nm². It's perfectly ordered, so it changes the bands but scatters nothing. Its atoms lie 4.2 Å apart, in rows that are 4.2 Å apart and run at 45° to [011] and 0° to [001]. Sizes are nominal. The ballistic conductance counts the open channels at 300 K, and isn't a resistivity. It hasn't been checked against measurements."], "members": [{"member": "0.64 nm, of Ti6HN6", "note": "In r²SCAN the cover is unstable to its molecules at this coverage.", "r²SCAN": 0.31, "PBEsol": 0.52, "RPBE": 0.57}, {"member": "1.06 nm, of Ti10HN10", "note": "In r²SCAN the cover is unstable to its molecules at this coverage.", "r²SCAN": 0.34, "PBEsol": 0.58, "RPBE": 0.6}], "agreement": {"margin": 0.03, "all methods": {"on_each_member's_sign": {"agree": 2, "disagree": 0}, "on_each_pair's_order": {"agree": 0, "disagree": 0, "too_close_to_tell": 1}}, "PBEsol against r²SCAN": {"on_each_member's_sign": {"agree": 2, "disagree": 0}, "on_each_pair's_order": {"agree": 0, "disagree": 0, "too_close_to_tell": 1}, "mean_difference": 0.225, "mean_absolute_difference_as_percent_of_the_mean_size": 69.2, "mean_absolute_difference_in_changes_between_members_as_percent_of_their_mean_size": 100.0}, "RPBE against r²SCAN": {"on_each_member's_sign": {"agree": 2, "disagree": 0}, "on_each_pair's_order": {"agree": 0, "disagree": 0, "too_close_to_tell": 1}, "mean_difference": 0.26, "mean_absolute_difference_as_percent_of_the_mean_size": 80.0, "mean_absolute_difference_in_changes_between_members_as_percent_of_their_mean_size": 0.0}}}]}